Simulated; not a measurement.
{"formula": "K3Gd(BO3)2", "space_group": "Pnnm", "property": "magnetic ground state among collinear orders", "method": {"name": "r²SCAN", "program": "dft", "known_error": "On compounds whose moments are Gd's in our tests, it told rightly whether a magnet has a net moment or is an antiferromagnet in 74 of 88, and gave a net moment to 14 of the 68 antiferromagnets. Its competing phases and elements may have used any of our builds. Put on one zero, their energies agreed within 0.13 meV per atom in nine of ten, but about one magnetic run in fifty ended in another state."}, "notes": ["The moments are spins alone, and a site's is that within a sphere whose radius is about 0.4 of its atom's shortest bond.", "This is the lowest state found from six collinear starts.", "The gap in r²SCAN is typically 20 to 30% too narrow, by our tests."], "caution": "Some of these results are doubtful; see the notes after them.", "structure": {"cell": {"a": 6.837, "b": 9.46, "c": 5.574}, "sites": [["K", "2a", 0, 0, 0], ["K", "4g", 0.229, 0.3319, 0], ["Gd", "2d", 0, 0.5, 0.5], ["B", "4g", 0.238, 0.6658, 0], ["O", "4g", 0.3038, 0.804, 0], ["O", "8h", 0.2038, 0.5967, 0.2147]], "relaxed_in": "r²SCAN", "starting_structure": "a guess, made by putting other elements into another crystal's structure, and relaxing or resizing it with learned potentials"}, "values": {"magnetic_order": "ferromagnetic", "kind_of_order_is_decided_in_this_method": false, "net_moment_μB_per_formula_unit": 7.0, "magnetisation_T": 0.45, "site_moments_μB": {"Gd": 6.85}}, "ground_state": {"method": "r²SCAN", "program": "dft", "energy_above_hull_meV_per_atom": 0}, "notes_on_the_results": {"notes": ["The lowest orders that were compared lie within 1 meV per magnetic atom of each other, so in this method the crystal would order only below about 10 K, if at all, unless other pairs of spins couple more strongly.", "The magnetic order is undecided, since the lowest states are too close to rank with confidence. One of them has opposed spins and no net moment, and the values are for another."]}}